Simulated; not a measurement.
{"material": "P-3m1 Ta₂C(01-11) on I-42d SiO₂(100)", "family": "metals on semiconductors and insulators", "design": {"substrate": "SiO2 I-42d", "film": "Ta2C", "fit": 1}, "method": "One abrupt interface between two stoichiometric slabs in vacuum, at 0 K, with the film strained to the substrate. Indices are on the axes of each space group's standard setting. Each crystal was relaxed beforehand in r²SCAN+rVV10 in VASP. The learned potential PET-MAD ranked its faces and endings, and with D3 chose the arrangement, and but for magnetic metals and some other magnets set the film's thinning and inner displacements and each slab's far face, which DFT holds as they are. r²SCAN+rVV10 in our DFT code (PAW, 480 eV, dipole correction) relaxed up to 6 Å on each side of the interface, and the same atoms of each slab alone, for up to three pairs of endings. The values are those of the pair with the highest work of separation less the cost of its two cuts, which is the potential's less what the bare slabs gain in DFT. That pair's bare substrate is then looked up in a table, made once beforehand, of the slabs that this library's calculations relaxed for the same cut of that face. The lowest in the same cell and on the same k-mesh is taken, unless one on another mesh, or in a smaller cell that tiles this one, is clearly lower. Any with more paired anions is passed over. The table's slab is run as it stands, in this cell and on this k-mesh, and here it's 1.07 J/m² lower than the search's own. So the work of separation, the substrate's bare levels and the dipole are that slab's. The bare film is the search's own, and may not be its lowest. The field that carries the joined cell's band edges to the interface is still fitted with the search's own slab. Band edges are those of the unstrained bulk crystals in HSE06, plus any spin–orbit shift, lined up by the atoms' potentials in each slab's middle, and followed to the interface along any field there.", "check_against_measurements": {"summary": "The barriers were compared with published measurements on 249 pairs, whatever face was measured and with a pair's two barriers related by its measured gap, and were 0.45 eV off for electrons and 0.53 for holes (root mean square), with the largest misses on wide gaps. Their differences between two substrates under one metal beat predicting none, though for electrons only narrowly without the gaps of over 5 eV, but those between two metals on one substrate didn't: they were 0.44 eV off against 0.38, though 70% of those measured at 0.2 eV or more had the right sign. The works were compared with those of 62 pairs, mostly from liquid drops on ceramics or glass and then raised by 28% (the median by which the solid metals' calculated surface energies exceed their liquids' measured surface tensions), and were 0.76 J/m² too high on average, most of all on nitrides, SiC and diamond, and their differences were worse than predicting none (1.04 against 0.54 J/m²). The dipole is unchecked. Where two metals' barriers were calculated to differ by 0.65 eV or more, the measured difference was typically a third of that, so a ranking of metals is the calculation's, and may not hold in real contacts. The 25 electron barriers that were calculated at 0.6 eV or less, with 1.5 eV or more for holes, were 0.5 eV too low on average. About a fifth of the library was added after this comparison: most of its magnets, ordered alloys and semimetals, every crystal of over 24 atoms, and those with Pr, Nd or a noble gas. Eleven electron barriers with those metals, seven of them Cr's, were then 0.77 eV off, or 0.43 without Cr on BN, which was 2.2 eV too low. Three more were stopped unfinished.", "properties": {"electron barrier": {"bar": "missed, with an error in a change of substrate of 0.63 eV, against a bar of 0.40 and 1.31 for predicting no change", "least_change_taken_as_resolved": "0.65 eV"}, "hole barrier": {"bar": "missed, with an error in a change of substrate of 0.80 eV, against a bar of 0.40 and 1.71 for predicting no change", "least_change_taken_as_resolved": "0.8 eV"}}, "failed": {"a barrier's change between two metals on one substrate": "an error of 0.44 eV, against a bar of 0.40 and 0.38 for predicting no change", "work of separation": "an error in a change of 1.04 J/m², against a bar of 0.45 and 0.54 for predicting no change"}}, "known_limit": "Against measurements of liquid metals on crystals with a gap, this method's works of separation did worse than predicting no change. They are those of ideal, clean faces, and can be many times the measured ones, above all on diamond, SiC and nitrides. Our DFT code often warns that a k-mesh, which is shifted off Γ, lacks the crystal's symmetry. For 107 bulk crystals with that warning, the HSE06 gaps were within 0.1 eV of VASP's. Its effect on the slabs is untested.", "warnings": ["Nothing tests how far the two crystals would react in time, or whether this interface could be grown. Other faces, endings or oxygen contents can give very different values."], "caution": "Some of these results are doubtful; see the notes after them.", "substrate": {"formula": "SiO2", "space_group": "I-42d", "lattice_lengths_A": [4.886, 4.886, 7.298], "face": "(100)", "cells_in_the_ending": 1, "outer_planes_before_relaxing": "O, O at 0.7 Å, Si₂ at 1.2 Å, O at 1.7 Å (the cut goes through a plane of O₂, and leaves it partly filled, with O)", "on_the_relaxed_bare_face": "each element's outermost atom lies at a depth of 0.0 Å for O and 1.0 Å for Si", "hse06_gap_eV": 7.83, "r2scan_rvv10_gap_without_spin_orbit_coupling_eV": 6.53, "spin_orbit_coupling_included": false, "bare_ionisation_energy_eV": 9.79, "bare_electron_affinity_eV": 1.96}, "film": {"formula": "Ta2C", "space_group": "P-3m1", "lattice_lengths_A": [3.103, 3.103, 4.935], "face": "(01-11)", "cells_in_the_ending": 1, "outer_planes_before_relaxing": "TaC, Ta at 0.4 Å, TaC at 2.5 Å, Ta at 2.7 Å", "on_the_relaxed_bare_face": "each element's outermost atom lies at a depth of 0.0 Å for C and 0.1 Å for Ta", "note": "The lattice lengths are the unstrained crystal's, and the bare levels the strained film's.", "bare_work_function_eV": 4.53}, "fit": "4 cells of Ta₂C(01-11) on 2 of SiO₂(100), with [10-1-1] along [001], in 71.3 Å² and 156 atoms; the film is strained by +4.6% and −2.2% in the plane and −0.9% along its normal", "values": {"electron_barrier_eV": 2.95, "hole_barrier_eV": 4.87, "work_of_separation_J_per_m2": 1.58, "shortest_distance_across_A": 1.91, "interface_dipole_eV": -0.38}, "standard_errors": {}, "definitions": {"electron_barrier_eV": "The substrate's conduction edge less the Fermi level.", "hole_barrier_eV": "The Fermi level less the substrate's valence edge.", "work_of_separation_J_per_m2": "The energy to part the interface into two relaxed slabs, with the film still strained.", "shortest_distance_across_A": "The shortest distance between an atom of the substrate and one of the film.", "interface_dipole_eV": "How far joining raises the film's levels against the substrate's, from where a common vacuum level puts them."}, "search": ["the learned potential PET-MAD, with D3's dispersion, relaxed 32 placings, and has a work of separation of 2.74 J/m² for this one, against its own bare slabs", "SiO₂ ends, before relaxing and in one cell of its face, in O, O at 0.7 Å, Si₂ at 1.2 Å, O at 1.7 Å (the cut goes through a plane of O₂, and leaves it partly filled, with O)", "Ta₂C ends, before relaxing and in one cell of its face, in TaC, Ta at 0.4 Å, TaC at 2.5 Å, Ta at 2.7 Å"], "other_endings": [], "bonding": "shortest distance across 1.91 Å (Ta–O, the film's atom first); contacts within 1.17 times their covalent radii and 0.7 Å of both atoms' shortest: Ta–O 9.8 per nm² at 1.91–2.50 Å, Ta–Si 5.6 per nm² at 2.73–3.05 Å", "structure": {"cell_A": [[0.0, 7.298, 0.0], [-9.771, 0.0, 0.0], [0.0, 0.0, 44.8]], "symbols": "O O Si Si O O O O Si Si O O O O Si Si O O O O Si Si O O O O Si Si O O O O Si Si O O O O Si Si O O O O Si Si O O O O Si Si O O O O Si Si O O O O Si Si O O O O Si Si O O O O Si Si O O O O Si Si O O O O Si Si O O O O Si Si O O Ta C Ta Ta C Ta Ta C Ta Ta C Ta Ta C Ta Ta C Ta Ta C Ta Ta C Ta Ta C Ta Ta C Ta Ta C Ta Ta C Ta Ta C Ta Ta C Ta Ta C Ta Ta C Ta Ta C Ta Ta C Ta Ta C Ta Ta C Ta", "substrate_atoms": 96, "positions_from_the_learned_potential_A": [[-0.8, 0.76, 7.23], [-3.82, 2.74, 7.9], [-5.05, 1.63, 8.29], [-2.72, 3.28, 8.87], [-1.26, 2.75, 9.02], [-3.02, 4.59, 9.69], [-4.34, 1.02, 9.66], [-1.14, 6.36, 10.34], [-2.4, 5.53, 10.9], [-9.73, 0.05, 10.85], [-3.59, 6.47, 11.39], [-0.53, 0.91, 12.09], [-1.92, 4.55, 12.08], [-3.66, 2.74, 12.79], [-0.0, 1.82, 13.32], [-2.44, 3.65, 13.32], [-1.22, 2.74, 13.84], [-2.97, 4.56, 14.54], [-4.36, 0.91, 14.54], [-1.22, 6.39, 15.23], [-2.44, 5.47, 15.76], [-4.89, 0.0, 15.76], [-3.66, 6.39, 16.29], [-0.53, 0.91, 16.98], [-1.92, 4.56, 16.98], [-3.66, 2.74, 17.68], [-0.0, 1.82, 18.2], [-2.44, 3.65, 18.2], [-1.22, 2.74, 18.73], [-2.97, 4.56, 19.42], [-4.36, 0.91, 19.42], [-1.22, 6.39, 20.12], [-2.44, 5.47, 20.65], [-4.89, 0.0, 20.65], [-3.67, 6.37, 21.18], [-0.59, 0.78, 21.94], [-1.93, 4.51, 21.85], [-3.68, 2.87, 22.98], [-0.0, 1.69, 23.13], [-2.32, 3.71, 23.18], [-1.15, 2.71, 23.64], [-2.43, 4.82, 24.37], [-4.63, 0.92, 24.48], [-1.59, 7.14, 25.6], [-2.63, 5.87, 25.53], [-5.45, 0.08, 25.63], [-4.23, 6.12, 25.81], [-2.31, 5.32, 27.06], [-5.68, 0.76, 7.23], [-8.7, 2.74, 7.9], [-0.17, 1.63, 8.29], [-7.6, 3.28, 8.87], [-6.15, 2.75, 9.02], [-7.91, 4.59, 9.69], [-9.23, 1.02, 9.66], [-6.03, 6.36, 10.34], [-7.28, 5.53, 10.9], [-4.84, 0.05, 10.85], [-8.48, 6.47, 11.39], [-5.41, 0.91, 12.09], [-6.8, 4.55, 12.08], [-8.55, 2.74, 12.79], [-4.89, 1.82, 13.32], [-7.33, 3.65, 13.32], [-6.11, 2.74, 13.84], [-7.86, 4.56, 14.54], [-9.24, 0.91, 14.54], [-6.11, 6.39, 15.23], [-7.33, 5.47, 15.76], [0.0, 0.0, 15.76], [-8.55, 6.39, 16.29], [-5.41, 0.91, 16.98], [-6.8, 4.56, 16.98], [-8.55, 2.74, 17.68], [-4.89, 1.82, 18.2], [-7.33, 3.65, 18.2], [-6.11, 2.74, 18.73], [-7.86, 4.56, 19.42], [-9.24, 0.91, 19.42], [-6.11, 6.39, 20.12], [-7.33, 5.47, 20.65], [0.0, 0.0, 20.65], [-8.54, 6.39, 21.18], [-5.28, 0.98, 21.89], [-6.78, 4.45, 21.76], [-8.55, 2.49, 22.44], [-4.94, 1.87, 23.2], [-7.44, 3.55, 22.92], [-6.23, 2.75, 23.6], [-8.22, 4.59, 23.89], [-9.27, 0.83, 24.41], [-6.54, 6.48, 24.76], [-7.58, 5.32, 25.16], [-9.68, 0.23, 25.88], [-8.84, 6.03, 26.0], [-6.87, 4.1, 25.96], [-6.96, 6.83, 37.49], [-9.73, 2.9, 37.57], [-0.29, 0.77, 37.28], [-0.08, 2.99, 35.25], [-0.36, 0.82, 35.17], [-7.97, 0.47, 35.01], [-0.51, 0.99, 32.98], [-8.09, 0.66, 32.82], [-8.36, 5.8, 32.65], [-8.21, 0.83, 30.62], [-8.49, 5.96, 30.46], [-1.44, 1.96, 30.39], [-8.55, 6.04, 28.28], [-8.88, 3.88, 28.13], [-9.23, 1.77, 28.06], [-4.52, 1.36, 37.49], [-7.29, 4.72, 37.57], [-7.62, 2.59, 37.28], [-7.41, 4.82, 35.25], [-7.69, 2.65, 35.17], [-5.53, 2.29, 35.01], [-7.84, 2.82, 32.98], [-5.65, 2.48, 32.82], [-5.91, 0.33, 32.65], [-5.8, 2.66, 30.63], [-6.05, 0.49, 30.47], [-8.73, 3.79, 30.37], [-6.12, 0.61, 28.26], [-6.43, 5.77, 28.12], [-6.78, 3.67, 27.83], [-2.07, 3.18, 37.49], [-4.85, 6.54, 37.57], [-5.18, 4.42, 37.28], [-4.96, 6.64, 35.25], [-5.25, 4.47, 35.17], [-3.08, 4.12, 35.01], [-5.39, 4.64, 32.98], [-3.21, 4.31, 32.82], [-3.47, 2.15, 32.65], [-3.33, 4.5, 30.63], [-3.61, 2.31, 30.49], [-6.33, 5.62, 30.33], [-3.71, 2.4, 28.42], [-3.99, 0.31, 28.14], [-4.32, 5.49, 28.02], [-9.4, 5.01, 37.49], [-2.41, 1.07, 37.57], [-2.74, 6.24, 37.28], [-2.52, 1.17, 35.25], [-2.8, 6.3, 35.17], [-0.64, 5.94, 35.01], [-2.95, 6.46, 32.98], [-0.77, 6.13, 32.82], [-1.03, 3.98, 32.65], [-0.88, 6.32, 30.6], [-1.14, 4.13, 30.48], [-3.9, 0.12, 30.37], [-1.21, 4.17, 28.38], [-1.59, 2.13, 28.09], [-1.89, 0.04, 28.05]], "relaxed_positions_A": [[-0.8, 0.76, 7.23], [-3.82, 2.74, 7.9], [-5.05, 1.63, 8.29], [-2.72, 3.28, 8.87], [-1.26, 2.75, 9.02], [-3.02, 4.59, 9.69], [-4.34, 1.02, 9.66], [-1.14, 6.36, 10.34], [-2.4, 5.53, 10.9], [-9.73, 0.05, 10.85], [-3.59, 6.47, 11.39], [-0.53, 0.91, 12.09], [-1.92, 4.55, 12.08], [-3.66, 2.74, 12.79], [0.0, 1.82, 13.32], [-2.44, 3.65, 13.32], [-1.22, 2.74, 13.84], [-2.97, 4.56, 14.54], [-4.36, 0.91, 14.54], [-1.22, 6.39, 15.23], [-2.44, 5.47, 15.76], [-4.89, 0.0, 15.76], [-3.66, 6.39, 16.29], [-0.53, 0.91, 16.98], [-1.92, 4.56, 16.98], [-3.66, 2.74, 17.68], [0.0, 1.82, 18.2], [-2.44, 3.65, 18.2], [-1.22, 2.74, 18.73], [-2.97, 4.56, 19.42], [-4.36, 0.91, 19.42], [-1.22, 6.39, 20.12], [-2.44, 5.47, 20.65], [-4.89, 0.0, 20.65], [-3.67, 6.37, 21.17], [-0.6, 0.77, 21.94], [-1.93, 4.52, 21.85], [-3.7, 2.89, 22.95], [-0.01, 1.69, 23.13], [-2.33, 3.71, 23.18], [-1.16, 2.7, 23.62], [-2.42, 4.81, 24.38], [-4.63, 0.96, 24.5], [-1.58, 7.12, 25.59], [-2.64, 5.87, 25.53], [-5.45, 0.08, 25.65], [-4.22, 6.14, 25.78], [-2.32, 5.31, 27.06], [-5.68, 0.76, 7.23], [-8.7, 2.74, 7.9], [-0.17, 1.63, 8.29], [-7.6, 3.28, 8.87], [-6.15, 2.75, 9.02], [-7.91, 4.59, 9.69], [-9.23, 1.02, 9.66], [-6.03, 6.36, 10.34], [-7.28, 5.53, 10.9], [-4.84, 0.05, 10.85], [-8.48, 6.47, 11.39], [-5.41, 0.91, 12.09], [-6.8, 4.55, 12.08], [-8.55, 2.74, 12.79], [-4.89, 1.82, 13.32], [-7.33, 3.65, 13.32], [-6.11, 2.74, 13.84], [-7.86, 4.56, 14.54], [-9.24, 0.91, 14.54], [-6.11, 6.39, 15.23], [-7.33, 5.47, 15.76], [0.0, 0.0, 15.76], [-8.55, 6.39, 16.29], [-5.41, 0.91, 16.98], [-6.8, 4.56, 16.98], [-8.55, 2.74, 17.68], [-4.89, 1.82, 18.2], [-7.33, 3.65, 18.2], [-6.11, 2.74, 18.73], [-7.86, 4.56, 19.42], [-9.24, 0.91, 19.42], [-6.11, 6.39, 20.12], [-7.33, 5.47, 20.65], [0.0, 0.0, 20.65], [-8.54, 6.39, 21.17], [-5.27, 0.97, 21.89], [-6.78, 4.44, 21.73], [-8.56, 2.49, 22.41], [-4.94, 1.87, 23.21], [-7.45, 3.55, 22.9], [-6.25, 2.75, 23.58], [-8.23, 4.62, 23.83], [-9.28, 0.84, 24.42], [-6.56, 6.51, 24.76], [-7.6, 5.34, 25.13], [-9.67, 0.21, 25.89], [-8.88, 6.01, 25.96], [-6.91, 4.11, 25.92], [-6.98, 6.83, 37.49], [-9.75, 2.9, 37.57], [-0.31, 0.77, 37.28], [-0.09, 3.0, 35.25], [-0.38, 0.83, 35.17], [-7.99, 0.47, 35.01], [-0.52, 0.99, 32.98], [-8.11, 0.66, 32.82], [-8.37, 5.8, 32.66], [-8.22, 0.81, 30.64], [-8.48, 5.94, 30.47], [-1.43, 1.94, 30.39], [-8.54, 6.03, 28.31], [-8.88, 3.9, 28.14], [-9.21, 1.8, 28.07], [-4.53, 1.36, 37.49], [-7.31, 4.72, 37.57], [-7.64, 2.59, 37.28], [-7.42, 4.82, 35.25], [-7.7, 2.65, 35.17], [-5.54, 2.29, 35.01], [-7.85, 2.82, 32.98], [-5.67, 2.49, 32.82], [-5.93, 0.33, 32.66], [-5.81, 2.66, 30.63], [-6.05, 0.48, 30.47], [-8.69, 3.78, 30.36], [-6.11, 0.57, 28.25], [-6.45, 5.77, 28.1], [-6.72, 3.66, 27.77], [-2.09, 3.18, 37.49], [-4.86, 6.55, 37.57], [-5.19, 4.42, 37.28], [-4.98, 6.64, 35.25], [-5.26, 4.48, 35.17], [-3.1, 4.12, 35.01], [-5.41, 4.64, 32.98], [-3.22, 4.31, 32.82], [-3.49, 2.15, 32.66], [-3.35, 4.48, 30.66], [-3.61, 2.3, 30.5], [-6.3, 5.6, 30.32], [-3.71, 2.41, 28.41], [-3.97, 0.32, 28.14], [-4.32, 5.44, 28.06], [-9.42, 5.01, 37.49], [-2.42, 1.07, 37.57], [-2.75, 6.24, 37.28], [-2.54, 1.17, 35.25], [-2.82, 6.3, 35.17], [-0.66, 5.94, 35.01], [-2.97, 6.47, 32.98], [-0.78, 6.13, 32.82], [-1.04, 3.98, 32.66], [-0.89, 6.31, 30.62], [-1.14, 4.11, 30.49], [-3.87, 0.12, 30.37], [-1.21, 4.19, 28.39], [-1.58, 2.15, 28.09], [-1.88, 0.04, 28.06]], "largest_force_eV_per_A": 0.038}, "notes_on_the_results": {"warnings": ["Alone, the slab of SiO₂ has states deep in its gap, as a face that isn't fully reconstructed does. Its bare levels, the dipole and the work may therefore be far from a real surface's, and so may the line-up where the crystals hardly bond.", "Alone, the slab of SiO₂ has rearranged, moving an atom of O by 2.1 Å. Its bare levels are that slab's, and the work is measured against it.", "The method joins the film to the table's slab again only where under 0.5 J/m² of work is left, so this joined cell is the search's own, and may not be the lowest. A lower one would have a higher work, and could have another line-up and dipole.", "The comparison with measurements had each search's own bare slabs and joined cell, so it doesn't test a work that is found this way."]}, "run_times": ["structure search with the learned potential PET-MAD and D3 (156 atoms): 317 s on 16 vCPUs (Intel Xeon).", "r²SCAN+rVV10 potentials and edges of a bulk crystal in our DFT code (6 atoms): 6 s on 16 vCPUs (AMD EPYC).", "HSE06 band edges of a bulk crystal in our DFT code (6 atoms): 8 s on 16 vCPUs (AMD EPYC).", "r²SCAN+rVV10 relaxation of a slab in our DFT code, 3 runs (60 to 156 atoms): 96 to 916 s each on 16 vCPUs (Intel Xeon).", "r²SCAN+rVV10 single point of a slab in our DFT code, 3 runs (60 to 156 atoms): 133 to 472 s each on 16 vCPUs (Intel Xeon).", "r²SCAN+rVV10 single point of the table's slab in our DFT code (96 atoms): 311 s on 16 vCPUs (Intel Xeon).", "HSE06 band edges of SiO₂, at listed points and over the zone, in our DFT code (6 atoms): 9 s on 16 vCPUs (AMD EPYC)."]}